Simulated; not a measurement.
{"material": "Pm-3m LaAlO₃(110) on Ia-3 Y₂O₃(110)", "family": "junctions of semiconductors and insulators", "design": {"substrate": "Y2O3", "film": "LaAlO3 Pm-3m", "fit": 1}, "method": "One abrupt interface between two stoichiometric slabs in vacuum, at 0 K, with the film strained to the substrate. Indices are on the axes of each space group's standard setting. Each crystal was relaxed beforehand in r²SCAN+rVV10 in VASP. The learned potential PET-MAD ranked its faces and endings, and with D3 chose the arrangement, and but for magnetic metals and some other magnets set the film's thinning and inner displacements and each slab's far face, which DFT holds as they are. r²SCAN+rVV10 in our DFT code (PAW, 480 eV, dipole correction) relaxed up to 6 Å on each side of the interface, and the same atoms of each slab alone, for up to three pairs of endings. The values are those of the pair with the highest work of separation less the cost of its two cuts, which is the potential's less what the bare slabs gain in DFT. Band edges are those of the unstrained bulk crystals in HSE06, plus any spin–orbit shift from r²SCAN in VASP, lined up by the atoms' potentials in each slab's middle, and followed to the interface along any field there.", "check_against_measurements": {"summary": "The valence offsets were compared with published measurements on 103 pairs, whatever face was measured, and the conduction offsets on 40, many of them derived from measured gaps. They were 0.91 and 0.93 eV off (root mean square). Half of the valence offsets were within 0.38 eV, but 19 missed by over 1 eV, and the worst by 3.9 eV. Sorted afterwards, those with a face that is said to be made neutral by a partly filled plane, or with a warning of a field, did no better than predicting no change, and those with a gap of over 6 eV were about 1.2 eV off. The work and the dipole are unchecked. About a fifth of the library was added after this comparison: most of its magnets, ordered alloys and semimetals, every crystal of over 24 atoms, and those with Pr, Nd or a noble gas.", "properties": {"valence offset": {"bar": "missed, with a mean error in a change of 0.92 eV, against a bar of 0.35 and 1.76 for predicting no change", "least_change_taken_as_resolved": "0.95 eV"}, "conduction offset": {"bar": "missed, with a mean error in a change of 0.70 eV, against a bar of 0.35 and 1.42 for predicting no change", "least_change_taken_as_resolved": "0.95 eV"}}}, "warnings": ["Only those faces of Y₂O₃ that have small cells were tried, so it may have one of lower energy.", "Nothing tests how far the two crystals would react in time, or whether this interface could be grown. Other faces, endings or oxygen contents can give very different values."], "caution": "Some of these results are doubtful; see the notes after them.", "substrate": {"formula": "Y2O3", "space_group": "Ia-3", "lattice_lengths_A": [10.585, 10.585, 10.585], "face": "(110)", "cells_in_the_ending": 1, "outer_planes_before_relaxing": "YO₃, Y₃O₂ at 0.4 Å, O at 0.6 Å, Y₃O₃ at 2.1 Å", "on_the_relaxed_bare_face": "each element's outermost atom lies at a depth of 0.0 Å for O and 0.2 Å for Y", "hse06_gap_eV": 5.68, "r2scan_rvv10_gap_without_spin_orbit_coupling_eV": 4.61, "spin_orbit_coupling_included": true, "bare_ionisation_energy_eV": 6.1, "bare_electron_affinity_eV": 0.42}, "film": {"formula": "LaAlO3", "space_group": "Pm-3m", "lattice_lengths_A": [3.775, 3.775, 3.775], "face": "(110)", "cells_in_the_ending": 1, "outer_planes_before_relaxing": "O, LaAlO at 1.3 Å, O₂ at 2.7 Å (the cut goes through a plane of O₂, and leaves it partly filled, with O)", "on_the_relaxed_bare_face": "each element's outermost atom lies at a depth of 0.0 Å for O, 0.9 Å for La and 1.1 Å for Al", "note": "The lattice lengths are the unstrained crystal's, and the bare levels the strained film's.", "hse06_gap_eV": 4.87, "r2scan_rvv10_gap_without_spin_orbit_coupling_eV": 4.0, "spin_orbit_coupling_included": true, "bare_ionisation_energy_eV": 7.45, "bare_electron_affinity_eV": 2.58}, "fit": "4 cells of LaAlO₃(110) on 1 of Y₂O₃(110), with [1-1-2] along [1-1-1], in 79.2 Å² and 240 atoms; the film is strained by −0.9% and −0.9% in the plane and +0.6% along its normal", "values": {"valence_offset_eV": -0.15, "conduction_offset_eV": -0.96, "work_of_separation_J_per_m2": 1.63, "shortest_distance_across_A": 2.2, "interface_dipole_eV": 1.2, "alignment": "between types I and II, as the two valence edges are nearly level"}, "standard_errors": {}, "definitions": {"valence_offset_eV": "The film's valence edge less the substrate's.", "conduction_offset_eV": "The film's conduction edge less the substrate's.", "work_of_separation_J_per_m2": "The energy to part the interface into two relaxed slabs, with the film still strained.", "shortest_distance_across_A": "The shortest distance between an atom of the substrate and one of the film.", "interface_dipole_eV": "How far joining raises the film's levels against the substrate's, from where a common vacuum level puts them."}, "search": ["the learned potential PET-MAD, with D3's dispersion, relaxed 32 placings of 2 pairs of endings, and has a work of separation of 1.76 J/m² for this one", "Y₂O₃ ends, before relaxing and in one cell of its face, in YO₃, Y₃O₂ at 0.4 Å, O at 0.6 Å, Y₃O₃ at 2.1 Å", "LaAlO₃ ends, before relaxing and in one cell of its face, in O, LaAlO at 1.3 Å, O₂ at 2.7 Å (the cut goes through a plane of O₂, and leaves it partly filled, with O)"], "other_endings": ["in the same DFT with Y₂O₃ ending in Y₃O₃, YO₃ at 0.4 Å, YO₃ at 1.9 Å, Y₃O₂ at 2.2 Å, which ranks 0.05 J/m² behind: valence offset −0.22 eV, conduction offset −1.03 eV, dipole +1.31 eV and work of separation 1.57 J/m², with a bare ionisation energy of 5.92 eV for Y₂O₃ and O–Y nearest across (its joined cell's furthest atom, of O, moved 0.42 Å)"], "bonding": "shortest distance across 2.20 Å (O–Y, the film's atom first); contacts within 1.17 times their covalent radii and 0.7 Å of both atoms' shortest: O–Y 5.0 per nm² at 2.20–2.25 Å, La–O 3.8 per nm² at 2.41–2.44 Å", "structure": {"cell_A": [[9.167, 0.0, 0.0], [-3.056, 8.643, 0.0], [0.0, 0.0, 50.4]], "symbols": "Y O O O Y Y O O O Y O Y O O Y Y O O Y O Y O O O Y Y O O O Y O Y O O Y Y O O Y O Y O O O Y Y O O O Y O Y O O Y Y O O Y O Y O O O Y Y O O O Y O Y O O Y Y O O Y O Y O O O Y Y O O O Y O Y O O Y Y O O Y O O La Al O O O La Al O O O La Al O O O La Al O O O La Al O O O La Al O O O La Al O O O La Al O O O La Al O O O La Al O O O La Al O O O La Al O O O La Al O O O La Al O O O La Al O O O La Al O O O La Al O O O La Al O O O La Al O O O La Al O O O La Al O O O La Al O O O La Al O O O La Al O O O La Al O O O La Al O O O La Al O O O La Al O O", "substrate_atoms": 100, "positions_from_the_learned_potential_A": [[1.74, 5.12, 6.63], [5.42, 8.01, 6.6], [5.15, 0.82, 6.59], [3.93, 5.14, 6.67], [4.38, 2.93, 6.83], [-1.75, 7.26, 6.85], [6.49, 3.27, 6.98], [2.05, 3.07, 6.92], [-0.43, 5.52, 6.8], [7.31, 1.18, 7.01], [-0.76, 8.55, 8.21], [4.39, 6.61, 8.21], [2.04, 6.4, 8.34], [-0.49, 2.27, 8.5], [-1.5, 4.28, 8.46], [1.5, 8.62, 8.53], [6.6, 6.33, 8.62], [4.02, 2.17, 8.86], [1.69, 2.01, 8.81], [6.79, 0.09, 8.86], [-1.33, 7.4, 10.23], [6.59, 3.25, 10.28], [4.07, 5.61, 10.25], [-0.47, 5.26, 10.36], [1.73, 5.68, 10.46], [7.82, 1.37, 10.44], [2.05, 3.47, 10.52], [0.84, 7.84, 10.6], [0.85, 0.79, 10.61], [4.4, 3.39, 10.68], [3.92, 8.64, 11.99], [7.44, 4.46, 12.06], [-2.33, 6.71, 12.07], [3.78, 1.84, 12.23], [4.58, 6.48, 12.31], [1.53, 2.16, 12.31], [-0.73, 2.48, 12.39], [2.33, 6.25, 12.55], [1.73, 8.5, 12.55], [5.25, 4.33, 12.63], [7.84, 0.94, 13.94], [2.19, 3.52, 14.01], [-0.86, 5.12, 14.02], [0.99, 0.85, 14.1], [-1.73, 7.28, 14.18], [4.38, 2.96, 14.18], [0.47, 7.7, 14.26], [5.12, 7.38, 14.33], [5.64, 1.08, 14.34], [1.33, 5.54, 14.42], [5.38, 4.23, 15.73], [1.33, 2.3, 15.81], [8.17, 2.12, 15.81], [2.58, 6.62, 15.97], [4.58, 0.0, 16.05], [-1.53, 4.32, 16.05], [3.53, 2.02, 16.13], [-2.06, 6.52, 16.29], [4.78, 6.34, 16.29], [0.73, 4.41, 16.37], [4.78, 3.1, 17.68], [0.47, 7.56, 17.76], [0.99, 1.27, 17.77], [5.64, 0.94, 17.84], [7.84, 1.36, 17.92], [1.73, 5.68, 17.92], [5.12, 7.79, 18.0], [6.97, 3.52, 18.08], [3.92, 5.13, 18.08], [-1.73, 7.7, 18.16], [0.85, 4.32, 19.46], [4.38, 0.15, 19.56], [3.8, 2.4, 19.56], [6.84, 6.16, 19.72], [1.53, 2.17, 19.76], [4.6, 6.48, 19.8], [2.35, 6.82, 19.87], [8.43, 1.92, 20.03], [-1.32, 4.18, 20.0], [2.18, 0.0, 20.12], [1.76, 5.3, 21.44], [5.25, 7.81, 21.57], [5.24, 0.84, 21.54], [4.08, 5.18, 21.58], [4.39, 2.98, 21.71], [-1.73, 7.28, 21.73], [6.57, 3.39, 21.74], [2.11, 3.09, 21.76], [-0.47, 5.41, 21.82], [7.46, 1.21, 21.96], [-0.71, 8.57, 23.15], [4.34, 6.65, 23.31], [2.1, 6.47, 23.24], [-0.41, 2.38, 23.25], [-1.47, 4.28, 23.37], [1.51, 8.57, 23.46], [6.58, 6.23, 23.72], [3.97, 2.3, 23.91], [1.69, 1.93, 23.53], [6.85, 0.12, 23.94], [4.76, 0.31, 43.81], [6.83, 0.01, 42.84], [0.84, 7.74, 42.74], [2.19, 6.41, 42.93], [-0.04, 6.5, 41.57], [1.46, 8.61, 41.28], [2.27, 6.52, 40.08], [5.34, 1.13, 40.11], [6.87, 0.07, 40.1], [4.6, 0.09, 38.7], [0.01, 6.56, 38.8], [0.75, 4.37, 37.42], [0.75, 7.61, 37.42], [2.28, 6.53, 37.42], [-0.01, 6.53, 36.08], [4.57, 0.05, 36.08], [2.28, 6.53, 34.74], [-0.78, 5.45, 34.74], [0.75, 4.37, 34.74], [4.57, 0.05, 33.39], [-0.01, 6.53, 33.39], [0.75, 4.37, 32.05], [0.75, 7.61, 32.05], [2.28, 6.53, 32.05], [0.02, 6.58, 30.65], [4.63, 0.08, 30.79], [2.31, 6.58, 29.46], [-0.81, 5.47, 29.36], [0.81, 4.45, 29.32], [1.38, 8.58, 28.24], [-0.23, 6.47, 27.81], [0.75, 4.35, 26.83], [0.76, 7.68, 26.85], [2.14, 6.36, 26.76], [4.63, 0.09, 25.65], [4.76, 6.8, 43.81], [6.83, 6.49, 42.84], [3.89, 5.58, 42.74], [5.24, 4.25, 42.93], [3.02, 4.34, 41.57], [4.52, 6.45, 41.28], [5.32, 4.36, 40.08], [5.34, 7.62, 40.11], [-2.29, 6.55, 40.1], [4.6, 6.57, 38.7], [3.07, 4.4, 38.8], [3.81, 2.21, 37.42], [3.81, 5.45, 37.42], [5.33, 4.37, 37.42], [3.04, 4.37, 36.08], [4.57, 6.53, 36.08], [5.33, 4.37, 34.74], [2.28, 3.29, 34.74], [3.81, 2.21, 34.74], [4.57, 6.53, 33.39], [3.04, 4.37, 33.39], [3.81, 2.21, 32.05], [3.81, 5.45, 32.05], [5.33, 4.37, 32.05], [3.08, 4.42, 30.65], [4.57, 6.59, 30.77], [5.34, 4.37, 29.41], [2.31, 3.27, 29.37], [3.81, 2.2, 29.46], [4.5, 6.4, 28.21], [3.07, 4.18, 27.82], [3.86, 2.22, 26.31], [3.86, 5.51, 26.83], [5.35, 4.31, 26.53], [4.52, 6.58, 25.55], [1.7, 2.48, 43.81], [3.77, 2.17, 42.84], [0.84, 1.25, 42.74], [-0.87, 8.57, 42.93], [9.13, 0.01, 41.57], [1.46, 2.13, 41.28], [2.27, 0.04, 40.08], [2.28, 3.3, 40.11], [3.82, 2.23, 40.1], [1.55, 2.25, 38.7], [0.01, 0.08, 38.8], [-2.3, 6.53, 37.42], [0.75, 1.13, 37.42], [2.28, 0.05, 37.42], [-0.01, 0.05, 36.08], [1.52, 2.21, 36.08], [2.28, 0.05, 34.74], [5.33, 7.61, 34.74], [-2.3, 6.53, 34.74], [1.52, 2.21, 33.39], [-0.01, 0.05, 33.39], [-2.3, 6.53, 32.05], [0.75, 1.13, 32.05], [2.28, 0.05, 32.05], [0.01, 0.1, 30.65], [1.52, 2.28, 30.79], [2.25, 0.03, 29.41], [5.34, 7.6, 29.31], [6.84, 6.52, 29.49], [1.41, 2.12, 28.23], [6.06, 8.54, 27.82], [6.82, 6.51, 26.08], [0.81, 1.22, 26.83], [-0.87, 8.64, 26.52], [1.58, 2.45, 25.66], [-1.36, 4.64, 43.81], [0.72, 4.33, 42.84], [6.95, 3.42, 42.74], [8.3, 2.08, 42.93], [6.07, 2.18, 41.57], [7.57, 4.29, 41.28], [8.38, 2.2, 40.08], [-0.77, 5.46, 40.11], [0.76, 4.39, 40.1], [-1.51, 4.41, 38.7], [6.12, 2.24, 38.8], [6.86, 0.05, 37.42], [6.86, 3.29, 37.42], [-0.78, 2.21, 37.42], [6.1, 2.21, 36.08], [-1.54, 4.37, 36.08], [-0.78, 2.21, 34.74], [5.33, 1.13, 34.74], [6.86, 0.05, 34.74], [-1.54, 4.37, 33.39], [6.1, 2.21, 33.39], [6.86, 0.05, 32.05], [6.86, 3.29, 32.05], [-0.78, 2.21, 32.05], [6.14, 2.26, 30.64], [-1.47, 4.4, 30.78], [8.36, 2.17, 29.44], [5.32, 1.13, 29.33], [6.88, 0.08, 29.36], [7.6, 4.23, 28.22], [5.98, 2.13, 27.81], [6.86, 0.04, 26.35], [6.95, 3.37, 26.81], [8.3, 2.06, 26.66], [-1.31, 4.46, 25.59]], "relaxed_positions_A": [[1.74, 5.12, 6.63], [5.42, 8.01, 6.6], [5.15, 0.82, 6.59], [3.93, 5.14, 6.67], [4.38, 2.93, 6.83], [-1.75, 7.26, 6.85], [6.49, 3.27, 6.98], [2.05, 3.07, 6.92], [-0.43, 5.52, 6.8], [7.31, 1.18, 7.01], [-0.76, 8.55, 8.21], [4.39, 6.61, 8.21], [2.04, 6.4, 8.34], [-0.49, 2.27, 8.5], [-1.5, 4.28, 8.46], [1.5, 8.62, 8.53], [6.6, 6.33, 8.62], [4.02, 2.17, 8.86], [1.69, 2.01, 8.81], [6.79, 0.09, 8.86], [-1.33, 7.4, 10.23], [6.59, 3.25, 10.28], [4.07, 5.61, 10.25], [-0.47, 5.26, 10.36], [1.73, 5.68, 10.46], [7.82, 1.37, 10.44], [2.05, 3.47, 10.52], [0.84, 7.84, 10.6], [0.85, 0.79, 10.61], [4.4, 3.39, 10.68], [3.92, 8.64, 11.99], [7.44, 4.46, 12.06], [-2.33, 6.71, 12.07], [3.78, 1.84, 12.23], [4.58, 6.48, 12.31], [1.53, 2.16, 12.31], [-0.73, 2.48, 12.39], [2.33, 6.25, 12.55], [1.73, 8.5, 12.55], [5.25, 4.33, 12.63], [7.84, 0.94, 13.94], [2.19, 3.52, 14.01], [-0.86, 5.12, 14.02], [0.99, 0.85, 14.1], [-1.73, 7.28, 14.18], [4.38, 2.96, 14.18], [0.47, 7.7, 14.26], [5.12, 7.38, 14.33], [5.64, 1.08, 14.34], [1.33, 5.54, 14.42], [5.38, 4.23, 15.73], [1.33, 2.3, 15.81], [8.17, 2.12, 15.81], [2.58, 6.62, 15.97], [4.58, 0.0, 16.05], [-1.53, 4.32, 16.05], [3.53, 2.02, 16.13], [-2.06, 6.52, 16.29], [4.78, 6.34, 16.29], [0.73, 4.41, 16.37], [4.78, 3.1, 17.68], [0.47, 7.56, 17.76], [0.99, 1.27, 17.77], [5.64, 0.94, 17.84], [7.84, 1.36, 17.92], [1.73, 5.68, 17.92], [5.12, 7.79, 18.0], [6.97, 3.52, 18.08], [3.92, 5.13, 18.08], [-1.73, 7.7, 18.16], [0.85, 4.32, 19.46], [4.38, 0.15, 19.55], [3.8, 2.4, 19.56], [6.85, 6.16, 19.72], [1.53, 2.17, 19.76], [4.6, 6.48, 19.8], [2.35, 6.82, 19.86], [8.44, 1.92, 20.03], [-1.32, 4.17, 20.0], [2.18, 0.0, 20.11], [1.77, 5.3, 21.42], [5.26, 7.83, 21.57], [5.25, 0.84, 21.52], [4.08, 5.18, 21.57], [4.39, 2.98, 21.7], [-1.72, 7.28, 21.72], [6.58, 3.4, 21.74], [2.12, 3.09, 21.75], [-0.46, 5.41, 21.82], [7.46, 1.22, 21.96], [-0.69, 8.6, 23.1], [4.36, 6.67, 23.31], [2.11, 6.5, 23.2], [-0.39, 2.4, 23.23], [-1.47, 4.29, 23.37], [1.52, 8.59, 23.45], [6.59, 6.24, 23.72], [3.98, 2.3, 23.91], [1.7, 1.94, 23.52], [6.86, 0.14, 23.95], [4.73, 0.29, 43.84], [6.81, -0.02, 42.86], [0.82, 7.71, 42.76], [2.17, 6.38, 42.95], [-0.06, 6.47, 41.59], [1.44, 8.59, 41.31], [2.24, 6.49, 40.1], [5.32, 1.11, 40.13], [6.85, 0.04, 40.12], [4.58, 0.07, 38.72], [-0.01, 6.54, 38.82], [0.73, 4.35, 37.44], [0.73, 7.59, 37.44], [2.26, 6.51, 37.44], [-0.04, 6.51, 36.1], [4.55, 0.03, 36.1], [2.26, 6.51, 34.76], [-0.8, 5.43, 34.76], [0.73, 4.35, 34.76], [4.55, 0.03, 33.41], [-0.04, 6.51, 33.41], [0.73, 4.35, 32.07], [0.73, 7.59, 32.07], [2.26, 6.51, 32.07], [0.0, 6.56, 30.65], [4.62, 0.06, 30.8], [2.29, 6.55, 29.46], [-0.83, 5.45, 29.37], [0.79, 4.43, 29.33], [1.36, 8.56, 28.24], [-0.25, 6.46, 27.82], [0.72, 4.33, 26.85], [0.74, 7.67, 26.85], [2.11, 6.33, 26.75], [4.62, 0.07, 25.65], [4.73, 6.77, 43.84], [6.81, 6.46, 42.86], [3.87, 5.55, 42.76], [5.22, 4.22, 42.95], [3.0, 4.31, 41.59], [4.49, 6.43, 41.31], [5.3, 4.33, 40.1], [5.32, 7.59, 40.13], [-2.32, 6.52, 40.12], [4.58, 6.55, 38.72], [3.04, 4.38, 38.82], [3.78, 2.19, 37.44], [3.78, 5.43, 37.44], [5.31, 4.35, 37.44], [3.02, 4.35, 36.1], [4.55, 6.51, 36.1], [5.31, 4.35, 34.76], [2.26, 3.27, 34.76], [3.78, 2.19, 34.76], [4.55, 6.51, 33.41], [3.02, 4.35, 33.41], [3.78, 2.19, 32.07], [3.78, 5.43, 32.07], [5.31, 4.35, 32.07], [3.06, 4.4, 30.66], [4.55, 6.58, 30.79], [5.31, 4.34, 29.4], [2.29, 3.24, 29.39], [3.78, 2.18, 29.46], [4.47, 6.39, 28.2], [3.05, 4.16, 27.83], [3.84, 2.21, 26.32], [3.84, 5.5, 26.83], [5.33, 4.29, 26.54], [4.5, 6.56, 25.55], [1.68, 2.45, 43.84], [3.75, 2.14, 42.86], [0.82, 1.23, 42.76], [-0.89, 8.54, 42.95], [9.11, -0.01, 41.59], [1.44, 2.1, 41.31], [2.24, 0.01, 40.1], [2.26, 3.27, 40.13], [3.79, 2.2, 40.12], [1.52, 2.23, 38.72], [-0.01, 0.06, 38.82], [-2.33, 6.51, 37.44], [0.73, 1.11, 37.44], [2.26, 0.03, 37.44], [-0.04, 0.03, 36.1], [1.49, 2.19, 36.1], [2.26, 0.03, 34.76], [5.31, 7.59, 34.76], [-2.33, 6.51, 34.76], [1.49, 2.19, 33.41], [-0.04, 0.03, 33.41], [-2.33, 6.51, 32.07], [0.73, 1.11, 32.07], [2.26, 0.03, 32.07], [-0.01, 0.08, 30.65], [1.5, 2.26, 30.8], [2.22, -0.0, 29.4], [5.32, 7.57, 29.32], [6.82, 6.49, 29.49], [1.39, 2.1, 28.23], [6.05, 8.52, 27.82], [6.8, 6.5, 26.11], [0.79, 1.2, 26.82], [-0.9, 8.61, 26.5], [1.57, 2.44, 25.66], [-1.38, 4.61, 43.84], [0.7, 4.3, 42.86], [6.93, 3.39, 42.76], [8.28, 2.06, 42.95], [6.05, 2.15, 41.59], [7.55, 4.26, 41.31], [8.35, 2.17, 40.1], [-0.8, 5.43, 40.13], [0.74, 4.36, 40.12], [-1.53, 4.39, 38.72], [6.1, 2.22, 38.82], [6.84, 0.03, 37.44], [6.84, 3.27, 37.44], [-0.8, 2.19, 37.44], [6.08, 2.19, 36.1], [-1.56, 4.35, 36.1], [-0.8, 2.19, 34.76], [5.31, 1.11, 34.76], [6.84, 0.03, 34.76], [-1.56, 4.35, 33.41], [6.08, 2.19, 33.41], [6.84, 0.03, 32.07], [6.84, 3.27, 32.07], [-0.8, 2.19, 32.07], [6.11, 2.24, 30.65], [-1.49, 4.37, 30.79], [8.34, 2.14, 29.44], [5.29, 1.11, 29.34], [6.86, 0.06, 29.35], [7.57, 4.2, 28.22], [5.95, 2.11, 27.8], [6.84, 0.02, 26.39], [6.94, 3.35, 26.81], [8.28, 2.04, 26.66], [-1.33, 4.44, 25.6]], "largest_force_eV_per_A": 0.057}, "notes_on_the_results": {"warnings": ["LaAlO₃'s bare levels, and so the dipole, are those of its partly filled plane, and may be far from a real surface's. So may the line-up, where the crystals hardly bond."]}, "run_times": ["structure search with the learned potential PET-MAD and D3 (240 atoms): 866 s on 16 vCPUs (AMD EPYC).", "r²SCAN+rVV10 potentials and edges of a bulk crystal in our DFT code, 2 runs (5 to 40 atoms): 4 to 9 s each on 16 vCPUs (AMD EPYC).", "HSE06 band edges of a bulk crystal in our DFT code (40 atoms): 12 s on 60 vCPUs (AMD EPYC).", "HSE06 band edges of a bulk crystal in our DFT code (5 atoms): 5 s on 16 vCPUs (AMD EPYC).", "r²SCAN+rVV10 relaxation of a slab in our DFT code, 5 runs (100 to 240 atoms): 68 to 527 s each on 16 vCPUs (AMD EPYC).", "r²SCAN+rVV10 single point of a slab in our DFT code, 2 runs (240 atoms): 276 to 467 s each on 60 vCPUs (AMD EPYC, Intel Xeon).", "r²SCAN+rVV10 single point of a slab in our DFT code, 3 runs (100 to 140 atoms): 112 to 116 s each on 16 vCPUs (AMD EPYC)."]}